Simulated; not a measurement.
{"reaction": "Co(CH2CHCH2)(CO)3 + HCl → CoCl(CO)3 + CH3CHCH2", "what": "Protolysis in the gas: the Cl of HCl takes the place of CH2CHCH2 on Co, and that leaves with its H.", "abbreviations": {"CH2CHCH2": "allyl"}, "about": "One reaction of two uncharged molecules in the gas. The first is a precursor for atomic layer or chemical vapour deposition, a fragment of one or the product of its earlier exchanges, and the other a co-reactant, etchant, by-product or radical that it may meet. Such reactions run where doses overlap, and are only analogues of those on a surface. The reaction was listed by rule, so the same pair may react faster in another way, and its molecules may never have been made. Each is taken as a monomer, though some, such as BH3 and many of Al's, dimerise. Formulas show which atoms are joined, and no multiple bonds.", "method": {"program": "PySCF 2.15.1, in Gaussian basis sets with density fitting. Elements beyond Kr have scalar-relativistic core potentials, and lighter ones no relativity.", "search": "The learned potential OrbMol-v2 searched each molecule's shapes, conformers and spins. It sought the path from random guesses with the bonds half made, and by drawing the free molecules together, and followed each saddle down on both sides. Isomers of one complex are taken to interconvert freely.", "structures": "The lowest few forms of each molecule and the lowest path's saddles were relaxed in ωB97X-D3(BJ), in def2-TZVP with def2-SVP on C and H. So were that path's intermediates, and the reactants' complex and the deepest one where the potential binds them by over 34 kJ/mol, in one whole spin. That functional also gave the harmonic vibrations (by finite differences), the dipoles, the Mayer bond orders and the Hirshfeld charges, whose free atoms are spherical, spin-restricted Hartree–Fock ones.", "energies": "Single points on those structures in def2-TZVPD, with no counterpoise correction. ωB97M-V is the main method, and each molecule has the spin that is lowest in it. Open shells are unrestricted, and so is a singlet saddle, pair's complex or molecule with a partly filled d shell, where ωB97X-D3(BJ) finds that lower. Those states were tested for stability only in that functional, from which the others start. The d⁰ molecules of Cr, Ru and Os were tested too, unless a doubt says otherwise, but are taken as open shells only where all four functionals prefer that by 8 kJ/mol or more, since exact exchange favours it. Other singlet molecules are restricted and untested. r²SCAN has no exact exchange, and usually puts barriers too low. Spin–orbit coupling is left out, but for the levels of free O, OH and halogen atoms, which are from separate first-order PBE0 runs in our DFT code.", "CCSD(T)": "On restricted Hartree–Fock orbitals with a frozen core, in def2-TZVPP, plus MP2's change on going to def2-QZVPP. It isn't extrapolated to a complete basis. Transition metals' outer s and p shells, and the d shells of Ga to Br and In to I, are correlated in these valence bases with no counterpoise correction, which overbinds their saddles and complexes (by up to 26 kJ/mol, or 39%, in a few tests in MP2).", "thermal_terms": "Ideal gases at 1 bar, of rigid rotors with unscaled harmonic vibrations, each in one conformer. The entropy of modes under about 100 cm⁻¹ is damped by Grimme's formula. All the methods share these terms.", "rates": "Transition-state theory from the free reactants over each saddle, with Eckart's tunnelling. That is in series with their meeting, as hard spheres 5 Å across, and with the products' parting, by detailed balance with such a meeting (or for a single product, with its falling apart at kT/h). They're forward rates, in the limit of high pressure, with any complex in a steady state. An error of 10 kJ/mol changes one eightfold at 300 °C. The shared entropies' error can be tenfold too, and isn't in the spread."}, "known_errors": ["Against measurements on small molecules, ωB97M-V missed three of our five marks. Its reaction enthalpies are off by 7 kJ/mol on average (8%) in 27 cases with no transition metal, which passed, and by 20 (24%) in 14 with one, which missed. Its 16 rates of abstraction are off threefold on average, which passed. Its 12 other rates are off twentyfold, and their changes between like cases by 106%, which missed. The worst are its only two of transition metals: Ti(NMe2)4 with NH3 is ten million times too slow, for no known reason, and Fe(CO)4 with H2, which changes spin, 20,000 times too fast. Its 20 activation energies are off by 7 kJ/mol (42%), which missed. In that order CCSD(T), which lacks that Ti case, is off by 6%, 16%, elevenfold, eightfold and 21%. Four more cases have no calculated rate. Nearly all the rates are of silanes and germanes, and none is of Mo, W, Ru, Rh or Ir, nor of an exchange between centres, a silylation, an addition to an oxo or a transfer of O.", "In 47 random cases with a rate, most of them small, a separate search from other random starts gave one over ten times higher in 1 (2%), by 300,000 times, and over ten times lower in 2.", "DFT refines only the potential's lowest saddle for a stage, unless that fails. "], "molecules": {"Co(CH2CHCH2)(CO)3": {"spin": "singlet", "reacting_bonds": ["Co–C 1.99 Å, order 0.48; summed over that group's 3 donor atoms, 1.93"], "charges_e": ["Co -0.02"], "dipole_D": 1.75, "symmetry_number": 1}, "HCl": {"spin": "singlet", "reacting_bonds": ["H–Cl 1.28 Å, order 0.99"], "dipole_D": 1.26, "symmetry_number": 1}, "CoCl(CO)3": {"spin": "triplet", "reacting_bonds": ["Co–Cl 2.15 Å, order 0.94"], "charges_e": ["Co +0.06"], "dipole_D": 4.51, "symmetry_number": 3}, "CH3CHCH2": {"spin": "singlet", "reacting_bonds": ["H–C 1.10 Å, order 0.96"], "dipole_D": 0.39, "symmetry_number": 1}}, "reaction_enthalpy_at_298_K_kJ_mol": {"ωB97M-V": -82.9, "PW6B95-D3(BJ)": -77.2, "PBE0-D3(BJ)": -63.5, "r²SCAN-D4": -5.6, "CCSD(T)": 2.0, "range": "84.9 kJ/mol, 184% of their mean size", "signs": "too near zero to tell"}, "of_which_zero_point_kJ_mol": -0.3, "reaction_entropy_at_298_K_J_mol_K": 73.0, "ωB97M-V_reaction_free_energy_at_1_bar_kJ_mol": {"100 °C": -109.9, "200 °C": -116.7, "300 °C": -123.3, "400 °C": -129.8}, "paths": [{"whole_spin": "singlet", "tries": 128, "path": "The lowest found. A lower one may exist.", "stages": [{"saddle_between": "the reactants' complex and the products' complex, by descents on the potential, whose saddle is like this one", "imaginary_mode_cm-1": "765i", "enthalpy_over_the_free_reactants_at_298_K_kJ_mol": {"ωB97M-V": 70.8, "PW6B95-D3(BJ)": 64.6, "PBE0-D3(BJ)": 52.9, "r²SCAN-D4": 54.8, "CCSD(T)": 93.1, "range": "40.2 kJ/mol, 60% of their mean size", "signs": "agree"}, "of_which_zero_point_kJ_mol": -3.0, "entropy_at_298_K_J_mol_K": -139.1, "parting": ["Co–C 2.10 Å, order 0.71; summed over that group's 3 donor atoms, 0.85", "H–Cl 1.50 Å, order 0.54"], "forming": ["Co–Cl 2.38 Å, order 0.45", "H–C 1.47 Å, order 0.37"], "charge_on_the_first_reactants_atoms_e": 0.05, "structure_Å": "Co 0.00 0.00 0.00; C -1.63 1.37 -2.94; H -1.92 2.36 -2.58; H -1.52 1.25 -4.02; C -1.81 0.27 -2.14; H -1.69 -0.72 -2.60; C -1.96 0.29 -0.70; H -2.53 -0.55 -0.30; H -2.34 1.25 -0.32; C -0.11 -1.67 -0.63; O -0.27 -2.75 -0.95; C -0.65 0.73 1.51; O -1.13 1.11 2.47; C 1.64 -0.26 0.68; O 2.68 -0.42 1.10; Cl 0.91 1.65 -1.46; H -0.27 1.48 -2.37"}], "lowest_complexes_found": [{"what": "the products' complex", "enthalpy_over_the_free_reactants_at_298_K_kJ_mol": {"ωB97M-V": -75.4, "PW6B95-D3(BJ)": -69.1, "PBE0-D3(BJ)": -65.4, "r²SCAN-D4": -53.3, "range": "22.1 kJ/mol, 34% of their mean size", "signs": "agree"}, "entropy_at_298_K_J_mol_K": -132.1, "parting": ["Co–C 2.11 Å, order 0.55; summed over that group's 3 donor atoms, 1.08", "H–Cl 4.67 Å, order 0.00"], "forming": ["Co–Cl 2.26 Å, order 0.90", "H–C 1.10 Å, order 0.96"], "charge_on_the_first_reactants_atoms_e": 0.23}]}, {"whole_spin": "triplet", "tries": 152, "path": "The lowest found. A lower one may exist.", "stages": [{"imaginary_mode_cm-1": "356i", "enthalpy_over_the_free_reactants_at_298_K_kJ_mol": {"ωB97M-V": 67.4, "PW6B95-D3(BJ)": 68.2, "PBE0-D3(BJ)": 65.9, "r²SCAN-D4": 120.9, "range": "55.0 kJ/mol, 68% of their mean size", "signs": "agree"}, "of_which_zero_point_kJ_mol": -12.8, "entropy_at_298_K_J_mol_K": -96.9, "parting": ["Co–C 2.09 Å, order 0.66; summed over that group's 3 donor atoms, 0.74", "H–Cl 1.42 Å, order 0.66"], "forming": ["Co–Cl 2.98 Å, order 0.20", "H–C 1.61 Å, order 0.28"], "charge_on_the_first_reactants_atoms_e": 0.11, "spin_on_them": 1.95, "structure_Å": "Co 0.00 0.00 0.00; C -2.10 2.22 -2.16; H -2.90 1.48 -2.29; H -2.37 3.27 -2.30; C -0.79 1.84 -2.14; H -0.04 2.65 -2.12; C -0.26 0.50 -2.01; H 0.74 0.40 -2.47; H -0.94 -0.29 -2.37; C -0.97 -0.93 1.39; O -1.55 -1.47 2.20; C 0.99 1.30 1.02; O 1.56 2.12 1.54; C 1.42 -1.28 -0.32; O 2.24 -1.98 -0.65; Cl -2.16 1.88 0.85; H -2.09 2.12 -0.55"}]}], "rates": {"whole_spin": "triplet", "°C": [100, 200, 300, 400], "log10_rate_constant_cm3_per_molecule_and_s": {"ωB97M-V": [-21.0, -18.9, -17.5, -16.5], "PW6B95-D3(BJ)": [-21.1, -19.0, -17.6, -16.6], "PBE0-D3(BJ)": [-20.8, -18.8, -17.4, -16.4], "r²SCAN-D4": [-28.5, -24.8, -22.4, -20.7], "range": [7.7, 6.0, 5.0, 4.3]}, "ωB97M-V_log10_chance_per_collision": [-11.6, -9.6, -8.2, -7.3], "ωB97M-V_limited_at_300_°C_by": "a saddle", "ωB97M-V_tunnelling_factor_at_the_highest_saddle": [1.1, 1.1, 1.0, 1.0]}, "doubts": ["Some of these results are doubtful; see the notes after them."], "notes_on_the_results": {"doubts": ["CCSD(T) is unsure for Co(CH2CHCH2)(CO)3, whose T1 diagnostic is 0.052.", "CCSD(T) is unsure for the singlet saddle, whose T1 diagnostic is 0.048.", "On the potential the singlet saddle's descent towards the reactants stops in a strained form, about 55 kJ/mol over them. The way between the two wasn't sought, so the barrier may be higher.", "The rate is the triplet path's, which the reactants in their lowest spins can reach only by a change of spin. That crossing wasn't calculated, and can make it far slower.", "The singlet path, which the reactants enter with no crossing, gives a log10 rate constant of -19.8 at 300 °C in ωB97M-V, which is what would remain if they never crossed on the way in."]}, "run_times": ["search over shapes, conformers and spins, with the learned potential OrbMol-v2, 4 runs (2 to 15 atoms): 10 to 78 s each on 4 vCPUs (AMD EPYC).", "ωB97X-D3(BJ) relaxations and vibrations, and single points in four functionals, in PySCF (15 atoms): 2,497 s on 8 vCPUs (AMD EPYC).", "ωB97X-D3(BJ) relaxations and vibrations, and single points in four functionals, in PySCF, 2 runs (2 to 9 atoms): 8 to 117 s each on 4 vCPUs (AMD EPYC).", "ωB97X-D3(BJ) relaxations and vibrations, and single points in four functionals, in PySCF (8 atoms): 2,742 s on 16 vCPUs (AMD EPYC).", "search for a reaction's path, with the learned potential OrbMol-v2, 4 runs (17 atoms): 600 to 1,011 s each on 16 vCPUs (AMD EPYC).", "ωB97X-D3(BJ) saddle search and vibrations, and single points in four functionals, in PySCF, 2 runs (17 atoms): 1,739 to 2,473 s each on 8 vCPUs (AMD EPYC).", "ωB97X-D3(BJ) relaxation of a complex, its vibrations, and single points in four functionals, in PySCF (17 atoms): 2,773 s on 8 vCPUs (Intel Xeon).", "CCSD(T) in a triple-zeta basis, and MP2 in that and a quadruple-zeta one, in PySCF, 3 runs (8 to 17 atoms): 4,518 to 12,425 s each on 32 vCPUs (AMD EPYC, Intel Xeon).", "CCSD(T) in a triple-zeta basis, and MP2 in that and a quadruple-zeta one, in PySCF, 2 runs (2 to 9 atoms): 4 to 78 s each on 4 vCPUs (AMD EPYC, Intel Xeon)."]}